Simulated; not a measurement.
{"property": "segregation of a dopant, solute or vacancy to a planar fault", "host": "Nb", "host_structure": "bcc", "fault": "coherent twin boundary on (1 1 2)", "guest": "interstitial O", "series": ["Interstitials at the coherent twin boundary on (1 1 2) in bcc Nb"], "definition": "A segregation energy is that of the cell with the guest at a site, less that with it at the reference, 7.4 Å from the fault's middle. A negative one means that the fault binds the guest. The crystal is mirrored across the boundary. As the clean fault relaxed, its two sides moved 0.5 Å sideways from the ideal structure's.", "method": "r²SCAN, with plane waves and PAW, in a fixed periodic cell of 156 sites, in which the faults lie 18 Å apart and the guest 9.3 Å from its images. The learned potential PET-MAD, which knows no charge, relaxed 18 starts, in the empty spheres near the fault and far from it. r²SCAN relaxed every atom from 5 starts, among them the potential's lowest forms, keeping each start's symmetry, with each grain's centre held sideways. The plane waves faded out smoothly about a cutoff of 540 eV, with Gaussian smearing of 0.2 eV, and energies are taken to zero width. It was relaxed on 4×4×1 k-points, and its energy is on 7×6×2 (generalised). The DFT code's search for lower electronic states ran on each final structure, on the coarser mesh, and included magnetic ones. PBEsol and RPBE repeated the main sites as single points on r²SCAN's structures, at 510 and 510 eV. The structures were scaled by 0.991 for PBEsol and 1.008 for RPBE, which brings the pure host to that functional's own volume. There is no spin–orbit coupling, and no vibration or temperature. Neighbours are listed out to 3.49 Å, or to 1.22 times the nearest one's distance if that is more.", "known_errors": "These segregation energies haven't been checked against measurements. Wider or longer cells, or denser k-meshes, moved the energies of ten substitutional solutes in nonmagnetic elemental metals by 0.005 eV (5%) on average, and at most by 0.02. Larger cells weren't tried in compounds. A search with three times the starts and no symmetry changed one of 13 cases drawn at random, none of them an interstitial, by over 0.01 eV. That was Ni in TiN, by 0.06, which can leave its site in several directions. A metal's expansion is an estimate, corrected by the finer mesh's stress and a guessed stiffness, and can differ by 0.05 Å from its relaxed structure's.", "doubts": ["This cell is narrow for an interstitial's strain in a bcc metal, and no wider one was tried."], "segregation_energy_on_the_lowest_site_found_in_the_fault's_own_layers_eV": {"r2SCAN": -0.217, "PBEsol": -0.247, "RPBE": -0.221}, "agreement": "The methods agree on the sign. They span 0.03, or 13% of their mean size.", "sites": [{"height_ang": -0.67, "segregation_energy_eV": {"r2SCAN": -0.217, "PBEsol": -0.247, "RPBE": -0.221}, "r2SCAN": {"neighbours_ang": "1 Nb at 2.093, 1 Nb at 2.098, 1 Nb at 2.182, 1 Nb at 2.210, 2 Nb at 2.251", "bader_charge_e": -1.39, "segregation_on_the_coarser_mesh_eV": -0.206}}, {"height_ang": -1.35, "segregation_energy_eV": {"r2SCAN": 0.021}, "r2SCAN": {"neighbours_ang": "1 Nb at 2.057, 1 Nb at 2.070, 1 Nb at 2.200, 2 Nb at 2.268, 1 Nb at 2.294", "bader_charge_e": -1.38, "segregation_on_the_coarser_mesh_eV": 0.032}}, {"height_ang": -2.05, "segregation_energy_eV": {"r2SCAN": 0.389}, "r2SCAN": {"neighbours_ang": "1 Nb at 2.035, 1 Nb at 2.045, 2 Nb at 2.257, 1 Nb at 2.264, 1 Nb at 2.304", "bader_charge_e": -1.38, "segregation_on_the_coarser_mesh_eV": 0.406}}, {"height_ang": -4.74, "segregation_energy_eV": {"r2SCAN": 0.064}, "r2SCAN": {"neighbours_ang": "2 Nb at 2.054, 2 Nb at 2.250, 2 Nb at 2.261", "bader_charge_e": -1.39, "segregation_on_the_coarser_mesh_eV": 0.068}}, {"height_ang": -7.44, "role": "the reference", "stands_at_eV": 0.0, "r2SCAN": {"neighbours_ang": "2 Nb at 2.055, 2 Nb at 2.251, 2 Nb at 2.259", "bader_charge_e": -1.39}}], "relaxation_volume_at_the_reference_from_the_cell's_pressure_r2SCAN_ang3": 7.1, "clean_fault_r2SCAN": {"energy_mJ_per_m2": 239, "expansion_along_the_normal_ang": 0.03, "volume_for_each_site_ang3": 18.06}, "perfect_crystal_r2SCAN": {"space_group": "Im-3m (229)", "unstrained_cell_to_which_the_indices_refer": {"a_ang": 3.304, "b_ang": 3.304, "c_ang": 3.304, "alpha": 90.0, "beta": 90.0, "gamma": 90.0}, "bulk_modulus_at_fixed_shape_and_sites_GPa": 174}, "structures_r2SCAN": {"about": "The atoms are those nearest the guest, in Å from it, with z along the fault's normal.", "cell_ang": [[0.0, -9.344, 0.0], [8.583, 4.672, 0.0], [0.0, 0.0, 35.13]], "at_a_height_of_-0.67_ang": ["O 0.000 0.000 0.000", "Nb -1.389 0.000 1.565", "Nb 1.268 0.000 -1.671", "Nb 1.674 0.000 1.401", "Nb -1.732 0.000 -1.372", "Nb 0.162 -2.245 -0.026", "Nb 0.162 2.245 -0.026", "Nb -2.691 -2.310 0.012", "Nb -2.691 2.310 0.012", "Nb -0.435 -2.348 2.772", "Nb -0.435 2.348 2.772", "Nb -0.856 -2.328 -2.753", "Nb -0.856 2.328 -2.753", "Nb 3.050 -2.336 -0.018", "Nb 3.050 2.336 -0.018", "Nb 0.554 0.000 4.088", "Nb 2.032 -2.367 -2.765", "Nb 2.032 2.367 -2.765", "Nb 0.124 0.000 -4.169", "Nb 4.007 0.000 -1.408", "Nb 2.430 -2.319 2.739", "Nb 2.430 2.319 2.739", "Nb -4.209 0.000 1.397", "Nb -2.366 0.000 4.151", "Nb -3.293 -2.328 2.769", "Nb -3.293 2.328 2.769", "Nb -2.755 0.000 -4.088", "Nb 1.032 4.672 -1.396", "Nb -1.248 -4.672 1.346", "Nb 1.556 4.672 1.321"], "at_the_reference": ["O 0.000 0.000 0.000", "Nb 1.195 0.000 -1.672", "Nb -1.197 0.000 1.671", "Nb 1.831 0.000 1.309", "Nb -1.839 0.000 -1.299", "Nb 0.001 2.259 0.001", "Nb 0.001 -2.259 0.001", "Nb -0.927 2.329 -2.707", "Nb -0.927 -2.329 -2.707", "Nb 2.872 -2.334 -0.016", "Nb 0.909 -2.328 2.729", "Nb -2.871 2.335 0.021", "Nb 2.872 2.334 -0.016", "Nb 0.909 2.328 2.729", "Nb -2.871 -2.335 0.021", "Nb 1.971 -2.376 -2.754", "Nb 1.971 2.376 -2.754", "Nb 0.041 0.000 -4.142", "Nb -0.082 0.000 4.147", "Nb -1.987 2.371 2.771", "Nb -1.987 -2.371 2.771", "Nb 3.931 0.000 -1.387", "Nb -3.937 0.000 1.395", "Nb 2.792 0.000 4.061", "Nb -2.824 0.000 -4.052", "Nb 0.966 4.672 -1.351", "Nb -0.975 -4.672 1.365", "Nb 2.957 0.000 -4.138", "Nb -2.993 0.000 4.139", "Nb -3.761 2.302 -2.693"]}, "run_times": ["r²SCAN relaxation of the perfect crystal, in the DFT code (1 atoms): 10 s on 8 vCPUs (AMD EPYC).", "a search of a boundary's structures on the learned potential PET-MAD (26 atoms): 52 s on 16 vCPUs (AMD EPYC).", "r²SCAN relaxation of a fault, with single points of it and of the perfect crystal, in the DFT code (26 atoms): 2,596 s on 16 vCPUs (Intel Xeon).", "a search of a guest's sites and forms on the learned potential PET-MAD (156 atoms): 47 s on 16 vCPUs (AMD EPYC).", "r²SCAN runs of the wide cell without a guest, in the DFT code, 2 runs (156 atoms): 352 to 1,792 s each on 16 vCPUs (AMD EPYC 9755, Intel Xeon).", "r²SCAN relaxation and single point of a guest at one site, in the DFT code, 5 runs (157 atoms): 100 to 130 s each on one H100.", "PBEsol search for the perfect crystal's volume, in the DFT code (1 atoms): 4 s on 8 vCPUs (AMD EPYC).", "PBEsol single points on r²SCAN's structures, in the DFT code, 2 runs (157 atoms): 44 to 48 s each on one H100.", "RPBE search for the perfect crystal's volume, in the DFT code (1 atoms): 4 s on 8 vCPUs (AMD EPYC).", "RPBE single points on r²SCAN's structures, in the DFT code, 2 runs (157 atoms): 41 to 53 s each on one H100."]}